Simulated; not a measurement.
{"material": "I-42d MgGeAs₂(100) on P6₃/mmc GaS(0001)", "family": "junctions of semiconductors and insulators", "design": {"substrate": "GaS", "film": "MgGeAs2", "fit": 1}, "method": "One abrupt interface between two stoichiometric slabs in vacuum, at 0 K, with the film strained to the substrate. Indices are on the axes of each space group's standard setting. Each crystal was relaxed beforehand in r²SCAN+rVV10 in VASP. The learned potential PET-MAD ranked its faces and endings, and with D3 chose the arrangement, and but for magnetic metals and some other magnets set the film's thinning and inner displacements and each slab's far face, which DFT holds as they are. r²SCAN+rVV10 in our DFT code (PAW, 480 eV, dipole correction) relaxed up to 6 Å on each side of the interface, and the same atoms of each slab alone, for up to three pairs of endings. The values are those of the pair with the highest work of separation less the cost of its two cuts, which is the potential's less what the bare slabs gain in DFT. Band edges are those of the unstrained bulk crystals in HSE06, plus any spin–orbit shift from r²SCAN in VASP, lined up by the atoms' potentials in each slab's middle, and followed to the interface along any field there.", "check_against_measurements": {"summary": "The valence offsets were compared with published measurements on 103 pairs, whatever face was measured, and the conduction offsets on 40, many of them derived from measured gaps. They were 0.91 and 0.93 eV off (root mean square). Half of the valence offsets were within 0.38 eV, but 19 missed by over 1 eV, and the worst by 3.9 eV. Sorted afterwards, those with a face that is said to be made neutral by a partly filled plane, or with a warning of a field, did no better than predicting no change, and those with a gap of over 6 eV were about 1.2 eV off. The work and the dipole are unchecked. About a fifth of the library was added after this comparison: most of its magnets, ordered alloys and semimetals, every crystal of over 24 atoms, and those with Pr, Nd or a noble gas.", "properties": {"valence offset": {"bar": "missed, with a mean error in a change of 0.92 eV, against a bar of 0.35 and 1.76 for predicting no change", "least_change_taken_as_resolved": "0.95 eV"}, "conduction offset": {"bar": "missed, with a mean error in a change of 0.70 eV, against a bar of 0.35 and 1.42 for predicting no change", "least_change_taken_as_resolved": "0.95 eV"}}}, "warnings": ["Nothing tests how far the two crystals would react in time, or whether this interface could be grown. Other faces, endings or oxygen contents can give very different values."], "caution": "Some of these results are doubtful; see the notes after them.", "substrate": {"formula": "GaS", "space_group": "P6_3/mmc", "lattice_lengths_A": [3.578, 3.578, 15.471], "face": "(0001)", "cells_in_the_ending": 1, "outer_planes_before_relaxing": "S, Ga at 1.1 Å", "on_the_relaxed_bare_face": "each element's outermost atom lies at a depth of 0.0 Å for S and 1.1 Å for Ga", "hse06_gap_eV": 2.28, "r2scan_rvv10_gap_without_spin_orbit_coupling_eV": 1.82, "spin_orbit_coupling_included": true, "bare_ionisation_energy_eV": 6.06, "bare_electron_affinity_eV": 3.79}, "film": {"formula": "MgGeAs2", "space_group": "I-42d", "lattice_lengths_A": [5.944, 5.944, 11.071], "face": "(100)", "cells_in_the_ending": 1, "outer_planes_before_relaxing": "MgGe, As₄ at 1.5 Å, Mg₂Ge₂ at 3.0 Å (the cut goes through a plane of Mg₂Ge₂, and leaves it partly filled, with MgGe)", "on_the_relaxed_bare_face": "each element's outermost atom lies at a depth of 0.0 Å for Ge, 1.1 Å for Mg and 1.4 Å for As", "note": "The lattice lengths are the unstrained crystal's, and the bare levels the strained film's.", "hse06_gap_eV": 1.51, "r2scan_rvv10_gap_without_spin_orbit_coupling_eV": 1.25, "spin_orbit_coupling_included": true, "bare_ionisation_energy_eV": 4.79, "bare_electron_affinity_eV": 3.27}, "fit": "1 cell of MgGeAs₂(100) on 6 of GaS(0001), with [010] along [1-100], in 66.5 Å² and 136 atoms; the film is strained by +4.3% and −3.0% in the plane and −0.4% along its normal", "values": {"valence_offset_eV": 1.54, "conduction_offset_eV": 0.78, "work_of_separation_J_per_m2": 0.2, "shortest_distance_across_A": 2.77, "interface_dipole_eV": 0.26, "alignment": "staggered (type II), with the lower conduction edge in GaS and the higher valence edge in MgGeAs₂"}, "standard_errors": {}, "definitions": {"valence_offset_eV": "The film's valence edge less the substrate's.", "conduction_offset_eV": "The film's conduction edge less the substrate's.", "work_of_separation_J_per_m2": "The energy to part the interface into two relaxed slabs, with the film still strained.", "shortest_distance_across_A": "The shortest distance between an atom of the substrate and one of the film.", "interface_dipole_eV": "How far joining raises the film's levels against the substrate's, from where a common vacuum level puts them."}, "search": ["the learned potential PET-MAD, with D3's dispersion, relaxed 32 placings of 2 pairs of endings, and has a work of separation of 0.32 J/m² for this one", "GaS ends, before relaxing and in one cell of its face, in S, Ga at 1.1 Å", "MgGeAs₂ ends, before relaxing and in one cell of its face, in MgGe, As₄ at 1.5 Å, Mg₂Ge₂ at 3.0 Å (the cut goes through a plane of Mg₂Ge₂, and leaves it partly filled, with MgGe)"], "other_endings": ["in the same DFT with MgGeAs₂ ending in As₂, Mg₂Ge₂ at 1.5 Å, As₄ at 3.0 Å (the cut goes through a plane of As₄, and leaves it partly filled, with As₂), which ranks 0.04 J/m² behind: valence offset +0.89 eV, conduction offset +0.12 eV, dipole +0.17 eV and work of separation 0.14 J/m², with a bare ionisation energy of 5.34 eV for MgGeAs₂ and As–S nearest across (its joined cell's furthest atom, of As, moved 1.50 Å; less sure, for a rearranged joined cell)"], "bonding": "shortest distance across 2.77 Å (Mg–S, the film's atom first); contacts within 1.17 times their covalent radii and 0.7 Å of both atoms' shortest: Mg–S 1.5 per nm² at 2.77 Å", "structure": {"cell_A": [[0.0, 6.198, 0.0], [-10.735, 0.0, 0.0], [0.0, 0.0, 60.48]], "symbols": "S Ga Ga S S Ga Ga S S Ga Ga S S Ga Ga S S Ga Ga S S Ga Ga S S Ga Ga S S Ga Ga S S Ga Ga S S Ga Ga S S Ga Ga S S Ga Ga S S Ga Ga S S Ga Ga S S Ga Ga S S Ga Ga S S Ga Ga S S Ga Ga S Mg Ge As As As As Mg Mg Ge Ge As As As As Mg Mg Ge Ge As As As As Mg Mg Ge Ge As As As As Mg Mg Ge Ge As As As As Mg Mg Ge Ge As As As As Mg Mg Ge Ge As As As As Mg Mg Ge Ge As As As As Mg Ge", "substrate_atoms": 72, "positions_from_the_learned_potential_A": [[-7.16, 2.07, 7.34], [-5.37, 1.04, 8.42], [-5.37, 1.03, 10.87], [-7.16, 2.07, 11.95], [-5.37, 1.03, 15.1], [-7.16, 2.07, 16.17], [-7.16, 2.07, 18.61], [-5.37, 1.03, 19.68], [-7.16, 2.07, 22.83], [-5.37, 1.04, 23.9], [-5.36, 1.11, 26.34], [-7.16, 2.07, 27.45], [-8.95, 5.17, 7.34], [-7.16, 4.13, 8.42], [-7.15, 4.13, 10.87], [-8.95, 5.16, 11.95], [-7.16, 4.13, 15.1], [-8.95, 5.16, 16.17], [-8.95, 5.16, 18.61], [-7.16, 4.13, 19.68], [-8.95, 5.16, 22.83], [-7.16, 4.14, 23.9], [-7.18, 4.11, 26.36], [-8.97, 5.14, 27.44], [-3.58, 2.07, 7.34], [-1.79, 1.04, 8.42], [-1.79, 1.03, 10.87], [-3.58, 2.07, 11.95], [-1.79, 1.03, 15.1], [-3.58, 2.07, 16.17], [-3.58, 2.07, 18.61], [-1.79, 1.03, 19.68], [-3.58, 2.07, 22.83], [-1.79, 1.03, 23.91], [-1.79, 1.03, 26.36], [-3.56, 2.08, 27.46], [-5.37, 5.17, 7.34], [-3.58, 4.13, 8.42], [-3.58, 4.13, 10.87], [-5.37, 5.16, 11.95], [-3.58, 4.13, 15.1], [-5.37, 5.16, 16.17], [-5.37, 5.16, 18.61], [-3.58, 4.13, 19.68], [-5.37, 5.16, 22.83], [-3.58, 4.13, 23.88], [-3.53, 4.11, 26.32], [-5.34, 5.21, 27.39], [-10.74, 2.07, 7.34], [-8.95, 1.04, 8.42], [-8.94, 1.03, 10.87], [0.0, 2.07, 11.95], [-8.95, 1.03, 15.1], [0.0, 2.07, 16.17], [0.0, 2.07, 18.61], [-8.95, 1.03, 19.68], [0.0, 2.07, 22.83], [-8.95, 1.03, 23.91], [-8.95, 1.03, 26.36], [-10.73, 2.04, 27.46], [-1.79, 5.17, 7.34], [-0.0, 4.13, 8.42], [-10.73, 4.13, 10.87], [-1.79, 5.16, 11.95], [0.0, 4.13, 15.1], [-1.79, 5.16, 16.17], [-1.79, 5.16, 18.61], [0.0, 4.13, 19.68], [-1.79, 5.16, 22.83], [-0.0, 4.13, 23.91], [-0.02, 4.09, 26.36], [-1.8, 5.16, 27.45], [-1.68, 1.61, 51.38], [-5.65, 2.87, 53.14], [-7.52, 2.92, 51.65], [-10.6, 6.13, 51.67], [-5.83, 1.07, 51.44], [-3.11, 3.71, 51.42], [-6.85, 5.03, 50.14], [-9.5, 1.81, 50.13], [-1.4, 5.08, 50.12], [-4.21, 2.1, 49.89], [-2.78, 0.47, 48.73], [-5.53, 3.47, 48.45], [-0.07, 3.67, 48.6], [-8.12, 0.42, 48.41], [-1.42, 2.0, 47.06], [-4.13, 5.1, 47.06], [-6.81, 2.0, 47.06], [-9.48, 5.1, 47.06], [-8.15, 3.55, 45.72], [-0.09, 0.27, 45.58], [-5.46, 0.63, 45.58], [-2.78, 3.55, 45.44], [-6.79, 5.09, 44.1], [-9.5, 2.0, 44.1], [-1.44, 5.1, 44.1], [-4.11, 2.0, 44.1], [-2.78, 0.45, 42.76], [-5.46, 3.37, 42.62], [-0.09, 3.72, 42.62], [-8.14, 0.45, 42.48], [-1.42, 2.0, 41.14], [-4.13, 5.1, 41.14], [-6.81, 2.0, 41.14], [-9.48, 5.1, 41.14], [-8.15, 3.55, 39.8], [-0.09, 0.27, 39.66], [-5.46, 0.63, 39.66], [-2.78, 3.55, 39.51], [-6.79, 5.09, 38.18], [-9.5, 2.0, 38.17], [-1.44, 5.1, 38.18], [-4.11, 2.0, 38.17], [-2.78, 0.45, 36.84], [-5.46, 3.37, 36.69], [-0.09, 3.72, 36.7], [-8.14, 0.45, 36.55], [-1.42, 2.0, 35.21], [-4.13, 5.1, 35.21], [-6.81, 2.0, 35.22], [-9.48, 5.1, 35.21], [-8.17, 3.54, 33.87], [-0.1, 0.27, 33.71], [-5.41, 0.65, 33.76], [-2.79, 3.54, 33.64], [-6.66, 5.01, 32.3], [-9.5, 1.99, 32.18], [-1.55, 5.12, 32.28], [-4.12, 2.07, 32.21], [-2.64, 0.62, 30.86], [-5.66, 3.14, 30.73], [-0.31, 3.7, 30.66], [-7.74, 0.69, 30.6], [-4.39, 5.16, 29.85], [-9.36, 5.31, 30.54]], "relaxed_positions_A": [[-7.16, 2.07, 7.34], [-5.37, 1.04, 8.42], [-5.37, 1.03, 10.87], [-7.16, 2.07, 11.95], [-5.37, 1.03, 15.1], [-7.16, 2.07, 16.17], [-7.16, 2.07, 18.61], [-5.37, 1.03, 19.68], [-7.16, 2.07, 22.83], [-5.37, 1.04, 23.9], [-5.35, 1.09, 26.34], [-7.15, 2.07, 27.43], [-8.95, 5.17, 7.34], [-7.16, 4.13, 8.42], [-7.15, 4.13, 10.87], [-8.95, 5.16, 11.95], [-7.16, 4.13, 15.1], [-8.95, 5.16, 16.17], [-8.95, 5.16, 18.61], [-7.16, 4.13, 19.68], [-8.95, 5.16, 22.83], [-7.15, 4.14, 23.91], [-7.16, 4.11, 26.35], [-8.95, 5.15, 27.4], [-3.58, 2.07, 7.34], [-1.79, 1.04, 8.42], [-1.79, 1.03, 10.87], [-3.58, 2.07, 11.95], [-1.79, 1.03, 15.1], [-3.58, 2.07, 16.17], [-3.58, 2.07, 18.61], [-1.79, 1.03, 19.68], [-3.58, 2.07, 22.83], [-1.79, 1.03, 23.91], [-1.78, 1.03, 26.35], [-3.56, 2.08, 27.43], [-5.37, 5.17, 7.34], [-3.58, 4.13, 8.42], [-3.58, 4.13, 10.87], [-5.37, 5.16, 11.95], [-3.58, 4.13, 15.1], [-5.37, 5.16, 16.17], [-5.37, 5.16, 18.61], [-3.58, 4.13, 19.68], [-5.37, 5.16, 22.83], [-3.58, 4.13, 23.89], [-3.54, 4.12, 26.32], [-5.33, 5.2, 27.4], [-10.74, 2.07, 7.34], [-8.95, 1.04, 8.42], [-8.94, 1.03, 10.87], [0.0, 2.07, 11.95], [-8.95, 1.03, 15.1], [0.0, 2.07, 16.17], [0.0, 2.07, 18.61], [-8.95, 1.03, 19.68], [0.0, 2.07, 22.83], [-8.95, 1.03, 23.91], [-8.94, 1.03, 26.34], [-10.72, 2.04, 27.43], [-1.79, 5.17, 7.34], [-0.0, 4.13, 8.42], [-10.73, 4.13, 10.87], [-1.79, 5.16, 11.95], [0.0, 4.13, 15.1], [-1.79, 5.16, 16.17], [-1.79, 5.16, 18.61], [0.0, 4.13, 19.68], [-1.79, 5.16, 22.83], [-0.0, 4.13, 23.91], [0.0, 4.1, 26.34], [-1.78, 5.16, 27.42], [-1.72, 1.59, 51.42], [-5.68, 2.85, 53.18], [-7.55, 2.9, 51.69], [-10.63, 6.12, 51.71], [-5.86, 1.05, 51.48], [-3.14, 3.7, 51.46], [-6.89, 5.01, 50.18], [-9.54, 1.8, 50.17], [-1.44, 5.07, 50.16], [-4.24, 2.08, 49.93], [-2.81, 0.45, 48.77], [-5.56, 3.46, 48.49], [-0.1, 3.65, 48.64], [-8.15, 0.41, 48.46], [-1.45, 1.98, 47.1], [-4.17, 5.08, 47.1], [-6.84, 1.98, 47.11], [-9.51, 5.08, 47.1], [-8.18, 3.53, 45.76], [-0.12, 0.26, 45.62], [-5.5, 0.61, 45.62], [-2.81, 3.53, 45.48], [-6.82, 5.08, 44.14], [-9.53, 1.98, 44.14], [-1.48, 5.08, 44.14], [-4.14, 1.98, 44.14], [-2.81, 0.43, 42.8], [-5.49, 3.36, 42.66], [-0.13, 3.71, 42.66], [-8.18, 0.43, 42.52], [-1.45, 1.98, 41.18], [-4.17, 5.08, 41.18], [-6.84, 1.98, 41.18], [-9.51, 5.08, 41.18], [-8.18, 3.53, 39.84], [-0.12, 0.26, 39.7], [-5.5, 0.61, 39.7], [-2.81, 3.53, 39.56], [-6.82, 5.08, 38.22], [-9.53, 1.98, 38.22], [-1.48, 5.08, 38.22], [-4.14, 1.98, 38.22], [-2.81, 0.43, 36.88], [-5.49, 3.36, 36.74], [-0.13, 3.71, 36.74], [-8.18, 0.43, 36.59], [-1.45, 1.98, 35.26], [-4.17, 5.08, 35.26], [-6.84, 1.98, 35.26], [-9.51, 5.08, 35.26], [-8.19, 3.52, 33.91], [-0.14, 0.24, 33.76], [-5.45, 0.64, 33.78], [-2.85, 3.51, 33.67], [-6.7, 5.0, 32.34], [-9.56, 2.01, 32.26], [-1.61, 5.11, 32.34], [-4.18, 2.06, 32.23], [-2.62, 0.64, 30.9], [-5.69, 3.16, 30.71], [-0.35, 3.69, 30.71], [-7.86, 0.68, 30.63], [-4.31, 5.14, 29.98], [-9.48, 5.34, 30.78]], "largest_force_eV_per_A": 0.024}, "notes_on_the_results": {"known_limit": "Our DFT code often warns that a k-mesh, which is shifted off Γ, lacks the crystal's symmetry. For 107 bulk crystals with that warning, the HSE06 gaps were within 0.1 eV of VASP's. Its effect on the slabs is untested. ", "warnings": ["MgGeAs₂'s bare levels, and so the dipole, are those of its partly filled plane, and may be far from a real surface's. So may the line-up, where the crystals hardly bond.", "The joined cell has rearranged, moving an atom of Ge in MgGeAs₂ by 1.5 Å, and another search could end elsewhere.", "Alone, the slab of MgGeAs₂ has rearranged, moving an atom of Ge by 1.6 Å. Its bare levels are that slab's, and the work is measured against it."]}, "run_times": ["structure search with the learned potential PET-MAD and D3 (136 atoms): 270 s on 16 vCPUs (AMD EPYC).", "r²SCAN+rVV10 potentials and edges of a bulk crystal in our DFT code, 2 runs (8 atoms): 5 to 6 s each on 16 vCPUs (AMD EPYC).", "HSE06 band edges of a bulk crystal in our DFT code, 2 runs (8 atoms): 5 to 21 s each on 16 vCPUs (AMD EPYC).", "r²SCAN+rVV10 relaxation of a slab in our DFT code, 5 runs (64 to 136 atoms): 32 to 563 s each on 16 vCPUs (AMD EPYC).", "r²SCAN+rVV10 single point of a slab in our DFT code, 5 runs (64 to 136 atoms): 44 to 183 s each on 16 vCPUs (AMD EPYC, Intel Xeon)."]}